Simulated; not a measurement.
{"series": "Single impacts of Ar at 35 eV on bare faces of the class: metal, along the normal, aimed at a point 0.1 Å from the highest atom of the first element in the host's formula", "what_changes": "the material or face, and with it the cell", "about": "These values are gathered from the members' own records, and the series may have further members that aren't given here. A pair of members is compared in the methods that have both. The methods disagree on it if two put it in opposite orders, each by more than any stated margin, and it's otherwise too close to tell if one is within that margin. Signs are counted likewise. A percentage is null where the mean size is within the margin. Agreement between methods doesn't show that they're right.", "quantities": [{"quantity": "the share of its energy that the projectile takes away, in %", "methods_and_checks": ["Each value is from one trajectory of a neutral atom into a slab at rest, by Born–Oppenheimer dynamics in VASP in the functional that is named. In r²SCAN this method passed our check against measured scattering and trapping of noble gases on Pt and W, which doesn't test damage or sputtering. The periodic cells are small, which can change what leaves and the damage. Such cells were tested against much larger ones with Ar, on a learned potential. Where either cell lost an atom off its top, both lost as many in about 70%. The counts of broken bonds differed by 28% of their mean. Bonds are judged by distance."], "members": [{"member": "bare Cu(111)", "note": "In r²SCAN: The Ar is reflected, and keeps 4.05 eV (11.6% of its energy). Nothing else leaves within 535 fs. No bond is left broken or new. Its own record lists a doubt.", "r²SCAN": 11.6}, {"member": "bare Mo(110)", "note": "In r²SCAN: The Ar is reflected, and keeps 8.59 eV (24.5% of its energy). Nothing else leaves within 702 fs. No bond is left broken or new. Its own record lists a doubt.", "r²SCAN": 24.5}, {"member": "bare Ru(0001)", "note": "In r²SCAN: The Ar is reflected, and keeps 9.45 eV (27.0% of its energy). Nothing else leaves within 662 fs. Once relaxed, atoms of the slab that have moved by over 1 Å: 1 Ru (it began level with the host's top). The furthest move is 3.47 Å. Bonds between its remaining atoms that are broken: 7 Ru–Ru. New ones: 1 Ru–Ru (2.40 Å). Its own record lists a doubt.", "r²SCAN": 27.0}, {"member": "bare W(110)", "note": "In r²SCAN: The Ar is reflected, and keeps 17.18 eV (49.1% of its energy). Nothing else leaves within 339 fs. No bond is left broken or new.", "r²SCAN": 49.1, "PBEsol": 48.6, "RPBE": 49.2}]}, {"quantity": "the projectile's greatest depth beneath the host's highest atom, in Å", "methods_and_checks": ["Each value is from one trajectory of a neutral atom into a slab at rest, by Born–Oppenheimer dynamics in VASP in the functional that is named. In r²SCAN this method passed our check against measured scattering and trapping of noble gases on Pt and W, which doesn't test damage or sputtering."], "members": [{"member": "bare Cu(111)", "note": "Its own record lists a doubt.", "r²SCAN": -1.14}, {"member": "bare Mo(110)", "note": "Its own record lists a doubt.", "r²SCAN": -1.3}, {"member": "bare Ru(0001)", "note": "Its own record lists a doubt.", "r²SCAN": -1.28}, {"member": "bare W(110)", "r²SCAN": -1.36, "PBEsol": -1.35, "RPBE": -1.36}]}, {"quantity": "the greatest kinetic energy of any of the slab's atoms, in eV", "methods_and_checks": ["Each value is from one trajectory of a neutral atom into a slab at rest, by Born–Oppenheimer dynamics in VASP in the functional that is named. In r²SCAN this method passed our check against measured scattering and trapping of noble gases on Pt and W, which doesn't test damage or sputtering."], "members": [{"member": "bare Cu(111)", "note": "Its own record lists a doubt.", "r²SCAN": 27.13}, {"member": "bare Mo(110)", "note": "Its own record lists a doubt.", "r²SCAN": 23.4}, {"member": "bare Ru(0001)", "note": "Its own record lists a doubt.", "r²SCAN": 22.12}, {"member": "bare W(110)", "r²SCAN": 16.54, "PBEsol": 16.81, "RPBE": 16.52}]}, {"quantity": "the potential energy at the step with the greatest force on the projectile, in eV", "methods_and_checks": ["Single points in VASP on structures from one r²SCAN trajectory for each member, counted from the slab at rest and the projectile far away. All the methods share those structures, and what an impact leaves is partly chance, so their agreement doesn't make a jump between members a trend. No such energy has been checked against a measurement."], "members": [{"member": "bare Cu(111)", "note": "Its own record lists a doubt.", "r²SCAN": 22.74, "r²SCAN+rVV10": 22.54, "PBEsol": 22.01, "RPBE": 23.71}, {"member": "bare Mo(110)", "note": "Its own record lists a doubt.", "r²SCAN": 25.92, "r²SCAN+rVV10": 25.73, "PBEsol": 24.85, "RPBE": 26.43}, {"member": "bare Ru(0001)", "note": "Its own record lists a doubt.", "r²SCAN": 25.88, "r²SCAN+rVV10": 25.66, "PBEsol": 25.0, "RPBE": 26.68}, {"member": "bare W(110)", "r²SCAN": 29.46, "r²SCAN+rVV10": 29.25, "PBEsol": 28.44, "RPBE": 30.18}], "agreement": {"margin": 0.2, "all methods": {"on_each_member's_sign": {"agree": 4, "disagree": 0}, "on_each_pair's_order": {"agree": 5, "disagree": 0, "too_close_to_tell": 1}}, "r²SCAN+rVV10 against r²SCAN": {"on_each_member's_sign": {"agree": 4, "disagree": 0}, "on_each_pair's_order": {"agree": 5, "disagree": 0, "too_close_to_tell": 1}, "mean_difference": -0.205, "mean_absolute_difference_as_percent_of_the_mean_size": 0.8, "mean_absolute_difference_in_changes_between_members_as_percent_of_their_mean_size": 0.5}, "PBEsol against r²SCAN": {"on_each_member's_sign": {"agree": 4, "disagree": 0}, "on_each_pair's_order": {"agree": 5, "disagree": 0, "too_close_to_tell": 1}, "mean_difference": -0.925, "mean_absolute_difference_as_percent_of_the_mean_size": 3.6, "mean_absolute_difference_in_changes_between_members_as_percent_of_their_mean_size": 5.7}, "RPBE against r²SCAN": {"on_each_member's_sign": {"agree": 4, "disagree": 0}, "on_each_pair's_order": {"agree": 5, "disagree": 0, "too_close_to_tell": 1}, "mean_difference": 0.75, "mean_absolute_difference_as_percent_of_the_mean_size": 2.9, "mean_absolute_difference_in_changes_between_members_as_percent_of_their_mean_size": 7.2}}}]}